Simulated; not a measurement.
{"reaction": "VCl4 + Zn(C2H5)2 → V(C2H5)Cl3 + Zn(C2H5)Cl", "what": "Exchange of ligands in the gas: Cl on V changes places with C2H5 on the Zn of Zn(C2H5)2.", "about": "One reaction of two uncharged molecules in the gas. The first is a precursor for atomic layer or chemical vapour deposition, a fragment of one or the product of its earlier exchanges, and the other a co-reactant, etchant, by-product or radical that it may meet. Such reactions run where doses overlap, and are only analogues of those on a surface. The reaction was listed by rule, so the same pair may react faster in another way, and its molecules may never have been made. Each is taken as a monomer, though some, such as BH3 and many of Al's, dimerise. Formulas show which atoms are joined, and no multiple bonds.", "method": {"program": "PySCF 2.15.1, in Gaussian basis sets with density fitting. Elements beyond Kr have scalar-relativistic core potentials, and lighter ones no relativity.", "search": "The learned potential OrbMol-v2 searched each molecule's shapes, conformers and spins. It sought the path from random guesses with the bonds half made, and by drawing the free molecules together, and followed each saddle down on both sides. Isomers of one complex are taken to interconvert freely.", "structures": "The lowest few forms of each molecule and the lowest path's saddles were relaxed in ωB97X-D3(BJ), in def2-TZVP with def2-SVP on C and H. So were that path's intermediates, and the reactants' complex and the deepest one where the potential binds them by over 34 kJ/mol, in one whole spin. That functional also gave the harmonic vibrations (by finite differences), the dipoles, the Mayer bond orders and the Hirshfeld charges, whose free atoms are spherical, spin-restricted Hartree–Fock ones.", "energies": "Single points on those structures in def2-TZVPD, with no counterpoise correction. ωB97M-V is the main method, and each molecule has the spin that is lowest in it. Open shells are unrestricted, and so is a singlet saddle, pair's complex or molecule with a partly filled d shell, where ωB97X-D3(BJ) finds that lower. Those states were tested for stability only in that functional, from which the others start. The d⁰ molecules of Cr, Ru and Os were tested too, unless a doubt says otherwise, but are taken as open shells only where all four functionals prefer that by 8 kJ/mol or more, since exact exchange favours it. Other singlet molecules are restricted and untested. r²SCAN has no exact exchange, and usually puts barriers too low. Spin–orbit coupling is left out, but for the levels of free O, OH and halogen atoms, which are from separate first-order PBE0 runs in our DFT code.", "CCSD(T)": "On restricted Hartree–Fock orbitals with a frozen core, in def2-TZVPP, plus MP2's change on going to def2-QZVPP. It isn't extrapolated to a complete basis. Transition metals' outer s and p shells, and the d shells of Ga to Br and In to I, are correlated in these valence bases with no counterpoise correction, which overbinds their saddles and complexes (by up to 26 kJ/mol, or 39%, in a few tests in MP2).", "thermal_terms": "Ideal gases at 1 bar, of rigid rotors with unscaled harmonic vibrations, each in one conformer. The entropy of modes under about 100 cm⁻¹ is damped by Grimme's formula. All the methods share these terms."}, "known_errors": ["Against measurements on small molecules, ωB97M-V missed three of our five marks. Its reaction enthalpies are off by 7 kJ/mol on average (8%) in 27 cases with no transition metal, which passed, and by 20 (24%) in 14 with one, which missed. Its 16 rates of abstraction are off threefold on average, which passed. Its 12 other rates are off twentyfold, and their changes between like cases by 106%, which missed. The worst are its only two of transition metals: Ti(NMe2)4 with NH3 is ten million times too slow, for no known reason, and Fe(CO)4 with H2, which changes spin, 20,000 times too fast. Its 20 activation energies are off by 7 kJ/mol (42%), which missed. In that order CCSD(T), which lacks that Ti case, is off by 6%, 16%, elevenfold, eightfold and 21%. Four more cases have no calculated rate. Nearly all the rates are of silanes and germanes, and none is of Mo, W, Ru, Rh or Ir, nor of an exchange between centres, a silylation, an addition to an oxo or a transfer of O.", "In 47 random cases with a rate, most of them small, a separate search from other random starts gave one over ten times higher in 1 (2%), by 300,000 times, and over ten times lower in 2.", "DFT refines only the potential's lowest saddle for a stage, unless that fails. "], "molecules": {"VCl4": {"spin": "doublet", "reacting_bonds": ["V–Cl 2.12 Å, order 1.20"], "charges_e": ["V +0.34"], "dipole_D": 0.0, "symmetry_number": 12}, "Zn(C2H5)2": {"spin": "singlet", "reacting_bonds": ["Zn–C 1.96 Å, order 0.97"], "charges_e": ["Zn +0.48"], "dipole_D": 0.13, "symmetry_number": 2}, "V(C2H5)Cl3": {"spin": "doublet", "reacting_bonds": ["V–C 1.96 Å, order 1.10"], "charges_e": ["V +0.33"], "dipole_D": 3.87, "symmetry_number": 1}, "Zn(C2H5)Cl": {"spin": "singlet", "reacting_bonds": ["Zn–Cl 2.11 Å, order 1.02"], "charges_e": ["Zn +0.50"], "dipole_D": 2.61, "symmetry_number": 1}}, "reaction_enthalpy_at_298_K_kJ_mol": {"ωB97M-V": -66.8, "PW6B95-D3(BJ)": -59.1, "PBE0-D3(BJ)": -56.1, "r²SCAN-D4": -45.5, "CCSD(T)": -56.0, "range": "21.3 kJ/mol, 38% of their mean size", "signs": "agree"}, "of_which_zero_point_kJ_mol": 0.3, "reaction_entropy_at_298_K_J_mol_K": 7.6, "ωB97M-V_reaction_free_energy_at_1_bar_kJ_mol": {"100 °C": -70.0, "200 °C": -71.4, "300 °C": -72.9, "400 °C": -74.5}, "paths": [{"whole_spin": "doublet", "tries": 200, "path": "The lowest found, which DFT didn't confirm whole, so it has no rate. A lower one may exist.", "stages": [{"no_saddle_in_DFT": "The potential has one between the reactants' complex and the products' complex. DFT converged no saddle from it.", "electronic_energy_of_the_potentials_saddle_over_the_free_reactants_kJ_mol": {"ωB97M-V": -8.6, "PW6B95-D3(BJ)": -21.0, "PBE0-D3(BJ)": -13.2, "r²SCAN-D4": -13.0, "range": "12.4 kJ/mol, 89% of their mean size", "signs": "agree"}}], "lowest_complexes_found": [{"what": "the products' complex", "enthalpy_over_the_free_reactants_at_298_K_kJ_mol": {"ωB97M-V": -111.4, "PW6B95-D3(BJ)": -112.4, "PBE0-D3(BJ)": -99.6, "r²SCAN-D4": -88.0, "range": "24.4 kJ/mol, 24% of their mean size", "signs": "agree"}, "entropy_at_298_K_J_mol_K": -175.8, "parting": ["V–Cl 2.43 Å, order 0.62", "Zn–C 4.57 Å, order 0.00"], "forming": ["V–C 2.02 Å, order 1.05", "Zn–Cl 2.35 Å, order 0.49"], "other_bonds_between_the_two": ["V–C 2.44 Å, order 0.24", "V–H 2.05 Å, order 0.19", "Cl–Zn 2.49 Å, order 0.34", "Cl–Zn 2.52 Å, order 0.32"], "charge_on_the_first_reactants_atoms_e": -0.34, "spin_on_them": 1.15}, {"what": "the reactants' complex", "enthalpy_over_the_free_reactants_at_298_K_kJ_mol": {"ωB97M-V": -18.6, "PW6B95-D3(BJ)": -22.1, "PBE0-D3(BJ)": -18.3, "r²SCAN-D4": -19.5, "range": "3.8 kJ/mol, 19% of their mean size", "signs": "agree"}, "entropy_at_298_K_J_mol_K": -158.6, "parting": ["V–Cl 2.13 Å, order 1.16", "Zn–C 1.96 Å, order 0.97"], "forming": ["V–C 3.85 Å, order 0.00", "Zn–Cl 3.06 Å, order 0.05"], "charge_on_the_first_reactants_atoms_e": 0.12, "spin_on_them": 1.0}]}], "run_times": ["search over shapes, conformers and spins, with the learned potential OrbMol-v2, 4 runs (5 to 15 atoms): 15 to 30 s each on 4 vCPUs (AMD EPYC).", "ωB97X-D3(BJ) relaxations and vibrations, and single points in four functionals, in PySCF (5 atoms): 1,473 s on 16 vCPUs (AMD EPYC).", "ωB97X-D3(BJ) relaxations and vibrations, and single points in four functionals, in PySCF, 2 runs (11 to 15 atoms): 303 to 2,122 s each on 8 vCPUs (AMD EPYC, Intel Xeon).", "ωB97X-D3(BJ) relaxations and vibrations, and single points in four functionals, in PySCF (9 atoms): 205 s on 4 vCPUs (AMD EPYC).", "search for a reaction's path, with the learned potential OrbMol-v2, 2 runs (20 atoms): 745 to 891 s each on 16 vCPUs (AMD EPYC).", "ωB97X-D3(BJ) saddle search and vibrations, and single points in four functionals, in PySCF (20 atoms): 53,872 s on 16 vCPUs (AMD EPYC).", "ωB97X-D3(BJ) relaxation of a complex, its vibrations, and single points in four functionals, in PySCF, 2 runs (20 atoms): 5,129 to 7,242 s each on 16 vCPUs (AMD EPYC, Intel Xeon).", "CCSD(T) in a triple-zeta basis, and MP2 in that and a quadruple-zeta one, in PySCF, 2 runs (5 to 15 atoms): 1,259 to 1,568 s each on 16 vCPUs (AMD EPYC, Intel Xeon).", "CCSD(T) in a triple-zeta basis, and MP2 in that and a quadruple-zeta one, in PySCF (11 atoms): 6,432 s on 32 vCPUs (Intel Xeon).", "CCSD(T) in a triple-zeta basis, and MP2 in that and a quadruple-zeta one, in PySCF (9 atoms): 350 s on 8 vCPUs (AMD EPYC)."]}